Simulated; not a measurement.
{"formula": "Li4Sr3Sn2N6", "space_group": "C2/m", "property": "effective masses", "method": {"name": "r²SCAN without spin–orbit coupling or phonons, as the bare bands' conductivity masses, averaged over each edge's carriers at 300 K", "program": "The DFT code and BoltzTraP2 26.3.1", "known_error": "In our tests against HSE06 with spin–orbit coupling, r²SCAN's mean masses were 8% off for the electrons of 12 semiconductors and 13% off for the holes of nine, which were mostly too light."}, "notes": ["A carrier's mass is the harmonic mean over directions.", "The distance to the next band is the least at one k-point, among the states within 0.1 eV of the edge.", "The remaining notes are on the crystal's structure and ground state.", "The gap in r²SCAN is typically 20 to 30% too narrow, by our tests."], "values": {"electron_mass_mₑ": 0.28, "electron_masses_by_direction_mₑ": {"at 9° from [10−1]": 0.25, "along b": 0.27, "at 6° from [101]": 0.34}, "electron_density_of_states_mass_mₑ": 0.27, "effective_density_of_conduction_states_at_300_K_per_cm3": 3.6e+18, "conduction_bottom_at": "Γ", "distance_to_the_next_conduction_band_eV": 1.84, "hole_mass_mₑ": 1.4, "hole_masses_by_direction_mₑ": {"at 6° from [101]": 0.54, "at 9° from [10−1]": 5.4, "along b": 11}, "hole_density_of_states_mass_mₑ": 4.4, "effective_density_of_valence_states_at_300_K_per_cm3": 2.3e+20, "valence_top_at": "Γ", "distance_to_the_next_valence_band_eV": 0.09}, "structure": {"cell": {"a": 6.175, "b": 10.829, "c": 6.517, "beta": 93.45}, "sites": [["Li", "8j", 0.1328, 0.3077, 0.8878], ["Sr", "2a", 0, 0, 0], ["Sr", "4h", 0, 0.1796, 0.5], ["Sn", "4i", 0.3979, 0, 0.693], ["N", "4i", 0.2675, 0, 0.366], ["N", "8j", 0.2068, 0.338, 0.1909]], "relaxed_in": "r²SCAN", "starting_structure": "a guess, made by putting other elements into another crystal's structure, and relaxing or resizing it with learned potentials"}, "ground_state": {"method": "r²SCAN", "program": "dft", "energy_above_hull_meV_per_atom": 4, "magnetic_order": "none"}, "run_times": {"this_property": ["r²SCAN single point with band energies, 5 runs (15 atoms, 45 k-points): from 5 s (bands at 261 k-points) to 21 s (bands at 320 k-points) on 16 vCPUs, summing to 53 s.", "BoltzTraP2, band interpolation and Boltzmann transport (15 atoms, 5 bands, 611 irreducible k-points): 7 s on 4 vCPUs (Intel Xeon).", "Together these used 15 vCPU-minutes."]}}